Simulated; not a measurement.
{"material": "Fm-3m KBr(110) on Cmcm YBO₃(100)", "family": "junctions of semiconductors and insulators", "design": {"substrate": "YBO3", "film": "KBr", "fit": 1}, "method": "One abrupt interface between two stoichiometric slabs in vacuum, at 0 K, with the film strained to the substrate. Indices are on the axes of each space group's standard setting. Each crystal was relaxed beforehand in r²SCAN+rVV10 in VASP. The learned potential PET-MAD ranked its faces and endings, and with D3 chose the arrangement, and but for magnetic metals and some other magnets set the film's thinning and inner displacements and each slab's far face, which DFT holds as they are. r²SCAN+rVV10 in our DFT code (PAW, 480 eV, dipole correction) relaxed up to 6 Å on each side of the interface, and the same atoms of each slab alone, for up to three pairs of endings. The values are those of the pair with the highest work of separation less the cost of its two cuts, which is the potential's less what the bare slabs gain in DFT. Band edges are those of the unstrained bulk crystals in HSE06, plus any spin–orbit shift from r²SCAN in VASP, lined up by the atoms' potentials in each slab's middle, and followed to the interface along any field there.", "check_against_measurements": {"summary": "The valence offsets were compared with published measurements on 103 pairs, whatever face was measured, and the conduction offsets on 40, many of them derived from measured gaps. They were 0.91 and 0.93 eV off (root mean square). Half of the valence offsets were within 0.38 eV, but 19 missed by over 1 eV, and the worst by 3.9 eV. Sorted afterwards, those with a face that is said to be made neutral by a partly filled plane, or with a warning of a field, did no better than predicting no change, and those with a gap of over 6 eV were about 1.2 eV off. The work and the dipole are unchecked. About a fifth of the library was added after this comparison: most of its magnets, ordered alloys and semimetals, every crystal of over 24 atoms, and those with Pr, Nd or a noble gas.", "properties": {"valence offset": {"bar": "missed, with a mean error in a change of 0.92 eV, against a bar of 0.35 and 1.76 for predicting no change", "least_change_taken_as_resolved": "0.95 eV"}, "conduction offset": {"bar": "missed, with a mean error in a change of 0.70 eV, against a bar of 0.35 and 1.42 for predicting no change", "least_change_taken_as_resolved": "0.95 eV"}}}, "known_limit": "Our DFT code often warns that a k-mesh, which is shifted off Γ, lacks the crystal's symmetry. For 107 bulk crystals with that warning, the HSE06 gaps were within 0.1 eV of VASP's. Its effect on the slabs is untested.", "warnings": ["Only those faces of YBO₃ that have small cells were tried, so it may have one of lower energy.", "Nothing tests how far the two crystals would react in time, or whether this interface could be grown. Other faces, endings or oxygen contents can give very different values."], "substrate": {"formula": "YBO3", "space_group": "Cmcm", "lattice_lengths_A": [11.308, 6.519, 8.816], "face": "(100)", "cells_in_the_ending": 1, "outer_planes_before_relaxing": "Y₂O₄, B₂O₂ at 0.7 Å, Y₂B₂O₆ at 2.0 Å", "on_the_relaxed_bare_face": "each element's outermost atom lies at a depth of 0.0 Å for O, 0.3 Å for Y and 0.6 Å for B", "hse06_gap_eV": 7.12, "r2scan_rvv10_gap_without_spin_orbit_coupling_eV": 5.88, "spin_orbit_coupling_included": true, "bare_ionisation_energy_eV": 7.07, "bare_electron_affinity_eV": -0.05}, "film": {"formula": "KBr", "space_group": "Fm-3m", "lattice_lengths_A": [6.545, 6.545, 6.545], "face": "(110)", "cells_in_the_ending": 1, "outer_planes_before_relaxing": "KBr, KBr at 2.3 Å", "on_the_relaxed_bare_face": "each element's outermost atom lies at a depth of 0.0 Å for Br and 0.1 Å for K", "note": "The lattice lengths are the unstrained crystal's, and the bare levels the strained film's.", "hse06_gap_eV": 5.52, "r2scan_rvv10_gap_without_spin_orbit_coupling_eV": 5.05, "spin_orbit_coupling_included": true, "bare_ionisation_energy_eV": 6.45, "bare_electron_affinity_eV": 0.94}, "fit": "2 cells of KBr(110) on 1 of YBO₃(100), with [001] along [010], in 57.5 Å² and 152 atoms; the film is strained by −0.4% and −4.8% in the plane and +3.2% along its normal", "values": {"valence_offset_eV": 0.1, "conduction_offset_eV": -1.5, "work_of_separation_J_per_m2": 1.07, "shortest_distance_across_A": 2.66, "interface_dipole_eV": -0.52, "alignment": "between types I and II, as the two valence edges are nearly level"}, "standard_errors": {}, "definitions": {"valence_offset_eV": "The film's valence edge less the substrate's.", "conduction_offset_eV": "The film's conduction edge less the substrate's.", "work_of_separation_J_per_m2": "The energy to part the interface into two relaxed slabs, with the film still strained.", "shortest_distance_across_A": "The shortest distance between an atom of the substrate and one of the film.", "interface_dipole_eV": "How far joining raises the film's levels against the substrate's, from where a common vacuum level puts them."}, "search": ["the learned potential PET-MAD, with D3's dispersion, relaxed 32 placings, and has a work of separation of 1.14 J/m² for this one", "YBO₃ ends, before relaxing and in one cell of its face, in Y₂O₄, B₂O₂ at 0.7 Å, Y₂B₂O₆ at 2.0 Å", "KBr ends, before relaxing and in one cell of its face, in KBr, KBr at 2.3 Å"], "other_endings": [], "bonding": "shortest distance across 2.66 Å (K–O, the film's atom first); contacts within 1.17 times their covalent radii and 0.7 Å of both atoms' shortest: K–O 7.0 per nm² at 2.66–2.67 Å, Br–Y 3.5 per nm² at 2.84 Å", "structure": {"cell_A": [[6.519, 0.0, 0.0], [0.0, 8.816, 0.0], [0.0, 0.0, 53.76]], "symbols": "O O O O Y Y B B O O Y Y B B O O O O O O O O B B Y Y O O O O O O O O Y Y B B O O Y Y B B O O O O O O O O B B Y Y O O O O O O O O Y Y B B O O Y Y B B O O O O O O O O B B Y Y O O O O O O O O Y Y B B O O Y Y B B O O O O O O O O B B Y Y O O O O K Br K Br K Br K Br K Br K Br K Br K Br K Br K Br K Br K Br K Br K Br K Br K Br", "substrate_atoms": 120, "positions_from_the_learned_potential_A": [[4.48, 5.33, 6.85], [4.48, 7.89, 6.85], [2.04, 3.49, 6.85], [2.04, 0.92, 6.85], [6.52, 0.0, 7.18], [0.0, 4.41, 7.18], [1.79, 2.2, 7.41], [4.73, 6.61, 7.41], [0.22, 2.2, 7.59], [6.3, 6.61, 7.59], [3.26, 0.0, 8.64], [3.26, 4.41, 8.65], [0.53, 6.61, 8.89], [5.99, 2.2, 8.89], [4.06, 6.61, 8.79], [2.46, 2.2, 8.79], [1.22, 7.89, 8.88], [5.3, 0.93, 8.88], [5.3, 3.49, 8.88], [1.22, 5.34, 8.88], [6.16, 6.61, 10.06], [0.36, 2.2, 10.06], [4.64, 6.61, 10.19], [1.88, 2.2, 10.19], [6.52, 8.82, 10.81], [0.0, 4.41, 10.81], [2.23, 3.45, 10.81], [2.22, 0.96, 10.81], [4.29, 5.37, 10.81], [4.29, 7.85, 10.81], [1.03, 5.36, 12.51], [1.03, 7.86, 12.51], [5.49, 3.45, 12.51], [5.49, 0.95, 12.51], [3.26, 0.0, 12.57], [3.26, 4.41, 12.57], [5.13, 2.2, 13.13], [1.39, 6.61, 13.13], [3.63, 2.2, 13.26], [2.89, 6.61, 13.26], [0.0, 0.0, 14.49], [0.0, 4.41, 14.49], [3.76, 6.61, 14.49], [2.76, 2.2, 14.49], [0.77, 6.61, 14.49], [5.75, 2.2, 14.49], [4.47, 7.88, 14.49], [2.05, 0.94, 14.49], [2.05, 3.47, 14.49], [4.47, 5.34, 14.49], [2.89, 6.61, 15.72], [3.63, 2.2, 15.72], [1.39, 6.61, 15.86], [5.13, 2.2, 15.86], [3.26, 0.0, 16.42], [3.26, 4.41, 16.42], [5.49, 3.45, 16.48], [5.49, 0.95, 16.48], [1.03, 5.36, 16.48], [1.03, 7.86, 16.48], [4.29, 5.36, 18.16], [4.29, 7.86, 18.16], [2.23, 3.45, 18.16], [2.23, 0.95, 18.16], [0.0, 0.0, 18.22], [0.0, 4.41, 18.22], [1.87, 2.2, 18.78], [4.65, 6.61, 18.78], [0.37, 2.2, 18.92], [6.15, 6.61, 18.92], [3.26, 0.0, 20.15], [3.26, 4.41, 20.15], [0.5, 6.61, 20.15], [6.02, 2.2, 20.15], [4.03, 6.61, 20.15], [2.49, 2.2, 20.15], [1.21, 7.88, 20.15], [5.31, 0.94, 20.15], [5.31, 3.47, 20.15], [1.21, 5.34, 20.15], [6.15, 6.61, 21.38], [0.37, 2.2, 21.38], [4.65, 6.61, 21.51], [1.87, 2.2, 21.51], [0.0, 0.0, 22.07], [0.0, 4.41, 22.07], [2.23, 3.45, 22.13], [2.23, 0.95, 22.13], [4.29, 5.36, 22.13], [4.29, 7.86, 22.13], [1.04, 5.37, 23.82], [1.04, 7.86, 23.83], [5.48, 3.45, 23.83], [5.48, 0.96, 23.82], [3.26, 0.0, 23.85], [3.26, 4.41, 23.85], [5.13, 2.2, 24.45], [1.38, 6.61, 24.45], [3.62, 2.2, 24.58], [2.9, 6.61, 24.58], [0.0, 0.0, 25.92], [6.52, 4.41, 25.92], [3.77, 6.61, 25.78], [2.75, 2.21, 25.78], [0.79, 6.61, 25.83], [5.73, 2.2, 25.83], [4.47, 7.89, 25.79], [2.05, 0.93, 25.79], [2.05, 3.48, 25.79], [4.47, 5.34, 25.79], [2.98, 6.61, 27.06], [3.54, 2.2, 27.06], [1.42, 6.61, 27.21], [5.09, 2.2, 27.21], [3.26, 0.0, 27.55], [3.26, 4.41, 27.55], [5.39, 3.48, 27.78], [5.39, 0.94, 27.79], [1.13, 5.34, 27.79], [1.13, 7.88, 27.78], [3.26, 2.17, 46.85], [0.0, 2.18, 46.91], [0.01, 4.38, 44.58], [3.27, 8.79, 44.54], [3.26, 2.17, 42.15], [0.01, 2.17, 42.15], [0.01, 8.78, 39.76], [3.26, 4.38, 39.76], [3.26, 2.17, 37.38], [0.01, 2.17, 37.38], [0.01, 8.78, 34.99], [3.26, 8.78, 34.99], [3.3, 2.17, 32.68], [0.04, 2.18, 32.55], [6.52, 8.79, 30.0], [3.26, 8.78, 30.4], [3.26, 6.58, 46.85], [0.0, 6.59, 46.91], [0.01, 8.79, 44.58], [3.27, 4.38, 44.54], [3.26, 6.58, 42.15], [0.01, 6.58, 42.15], [0.01, 4.38, 39.76], [3.26, 8.78, 39.76], [3.26, 6.58, 37.38], [0.01, 6.58, 37.38], [0.01, 4.38, 34.99], [3.26, 4.38, 34.99], [3.22, 6.58, 32.68], [6.49, 6.58, 32.55], [0.0, 4.38, 30.0], [3.26, 4.38, 30.4]], "relaxed_positions_A": [[4.48, 5.33, 6.85], [4.48, 7.89, 6.85], [2.04, 3.49, 6.85], [2.04, 0.92, 6.85], [6.52, 0.0, 7.18], [0.0, 4.41, 7.18], [1.79, 2.2, 7.41], [4.73, 6.61, 7.41], [0.22, 2.2, 7.59], [6.3, 6.61, 7.59], [3.26, 0.0, 8.64], [3.26, 4.41, 8.65], [0.53, 6.61, 8.89], [5.99, 2.2, 8.89], [4.06, 6.61, 8.79], [2.46, 2.2, 8.79], [1.22, 7.89, 8.88], [5.3, 0.93, 8.88], [5.3, 3.49, 8.88], [1.22, 5.34, 8.88], [6.16, 6.61, 10.06], [0.36, 2.2, 10.06], [4.64, 6.61, 10.19], [1.88, 2.2, 10.19], [6.52, 8.82, 10.81], [0.0, 4.41, 10.81], [2.23, 3.45, 10.81], [2.22, 0.96, 10.81], [4.29, 5.37, 10.81], [4.29, 7.85, 10.81], [1.03, 5.36, 12.51], [1.03, 7.86, 12.51], [5.49, 3.45, 12.51], [5.49, 0.95, 12.51], [3.26, 0.0, 12.57], [3.26, 4.41, 12.57], [5.13, 2.2, 13.13], [1.39, 6.61, 13.13], [3.63, 2.2, 13.26], [2.89, 6.61, 13.26], [0.0, 0.0, 14.49], [0.0, 4.41, 14.49], [3.76, 6.61, 14.49], [2.76, 2.2, 14.49], [0.77, 6.61, 14.49], [5.75, 2.2, 14.49], [4.47, 7.88, 14.49], [2.05, 0.94, 14.49], [2.05, 3.47, 14.49], [4.47, 5.34, 14.49], [2.89, 6.61, 15.72], [3.63, 2.2, 15.72], [1.39, 6.61, 15.86], [5.13, 2.2, 15.86], [3.26, 0.0, 16.42], [3.26, 4.41, 16.42], [5.49, 3.45, 16.48], [5.49, 0.95, 16.48], [1.03, 5.36, 16.48], [1.03, 7.86, 16.48], [4.29, 5.36, 18.16], [4.29, 7.86, 18.16], [2.23, 3.45, 18.16], [2.23, 0.95, 18.16], [0.0, 0.0, 18.22], [0.0, 4.41, 18.22], [1.87, 2.2, 18.78], [4.65, 6.61, 18.78], [0.37, 2.2, 18.92], [6.15, 6.61, 18.92], [3.26, 0.0, 20.15], [3.26, 4.41, 20.15], [0.5, 6.61, 20.15], [6.02, 2.2, 20.15], [4.03, 6.61, 20.15], [2.49, 2.2, 20.15], [1.21, 7.88, 20.15], [5.31, 0.94, 20.15], [5.31, 3.47, 20.15], [1.21, 5.34, 20.15], [6.15, 6.61, 21.38], [0.37, 2.2, 21.38], [4.65, 6.61, 21.51], [1.87, 2.2, 21.51], [0.0, 0.0, 22.07], [0.0, 4.41, 22.07], [2.23, 3.45, 22.13], [2.23, 0.95, 22.13], [4.29, 5.36, 22.13], [4.29, 7.86, 22.13], [1.04, 5.36, 23.82], [1.04, 7.86, 23.82], [5.48, 3.45, 23.82], [5.48, 0.96, 23.82], [3.26, 0.0, 23.85], [3.26, 4.41, 23.85], [5.14, 2.2, 24.44], [1.38, 6.61, 24.44], [3.62, 2.2, 24.58], [2.9, 6.61, 24.58], [0.0, -0.0, 25.92], [6.52, 4.41, 25.92], [3.77, 6.61, 25.78], [2.75, 2.2, 25.78], [0.79, 6.61, 25.82], [5.73, 2.2, 25.82], [4.47, 7.88, 25.79], [2.05, 0.93, 25.79], [2.05, 3.48, 25.79], [4.47, 5.34, 25.79], [2.97, 6.61, 27.05], [3.54, 2.2, 27.05], [1.42, 6.61, 27.21], [5.09, 2.2, 27.21], [3.26, -0.0, 27.55], [3.26, 4.41, 27.55], [5.39, 3.48, 27.78], [5.39, 0.93, 27.78], [1.13, 5.34, 27.78], [1.13, 7.89, 27.78], [3.26, 2.18, 46.85], [0.0, 2.18, 46.91], [0.01, 4.38, 44.58], [3.27, 8.79, 44.54], [3.26, 2.18, 42.15], [0.0, 2.18, 42.15], [0.0, 8.79, 39.76], [3.26, 4.38, 39.76], [3.26, 2.18, 37.38], [0.0, 2.18, 37.38], [0.0, 8.79, 34.99], [3.26, 8.79, 34.99], [3.3, 2.18, 32.68], [0.04, 2.18, 32.54], [6.52, 8.8, 30.0], [3.26, 8.79, 30.39], [3.26, 6.58, 46.85], [0.0, 6.59, 46.91], [0.01, 8.79, 44.58], [3.27, 4.38, 44.54], [3.26, 6.58, 42.15], [0.0, 6.58, 42.15], [0.0, 4.38, 39.76], [3.26, 8.79, 39.76], [3.26, 6.58, 37.38], [0.0, 6.58, 37.38], [0.0, 4.38, 34.99], [3.26, 4.38, 34.99], [3.22, 6.58, 32.68], [6.48, 6.59, 32.54], [0.0, 4.39, 30.0], [3.26, 4.38, 30.39]], "largest_force_eV_per_A": 0.039}, "run_times": ["structure search with the learned potential PET-MAD and D3 (152 atoms): 459 s on 16 vCPUs (AMD EPYC).", "r²SCAN+rVV10 potentials and edges of a bulk crystal in our DFT code, 2 runs (2 to 30 atoms): 4 to 10 s each on 16 vCPUs (AMD EPYC, Intel Xeon).", "HSE06 band edges of a bulk crystal in our DFT code (30 atoms): 8 s on 60 vCPUs (AMD EPYC).", "HSE06 band edges of a bulk crystal in our DFT code (2 atoms): 13 s on 16 vCPUs (Intel Xeon).", "r²SCAN+rVV10 relaxation of a slab in our DFT code, 3 runs (32 to 152 atoms): 19 to 297 s each on 16 vCPUs (AMD EPYC, Intel Xeon).", "r²SCAN+rVV10 single point of a slab in our DFT code, 3 runs (32 to 152 atoms): 44 to 163 s each on 16 vCPUs (Intel Xeon)."]}